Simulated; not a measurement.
{"film": "amorphous In₂O₃", "defect": "an oxygen vacancy", "series": "Oxygen vacancies in amorphous In₂O₃, from site to site", "method": "Plane-wave PAW DFT in our DFT code, at the one k-point (¼, ¼, ¼) and at the film's own fixed lattice. r²SCAN found the structures, with the middle of a smooth cutoff at 330 eV in the searches and then at 540 eV. HSE06, DD-PBE0 and HISS are single points at those structures, at 510 eV. DD-PBE0 has 1/ε∞ = 0.243 of exact exchange, by the film's calculated ε∞, and HISS is a double range-separated hybrid. An even number of electrons was relaxed without spin, and then tested for a lower magnetic state in r²SCAN, but in the hybrids only at saddles with a narrow gap. \"HSE06, relaxed\" is no single point, but has each structure converged again in HSE06. At each charge DFT relaxed starting structures about the site, and for a full shell that stayed there a learned potential proposed more. The lowest form at the site was taken, which needn't be the lowest in the cell. Where hops were searched, it then settled, step by step, into any lower minimum that it reaches with its electrons kept, either over less than 0.2 eV or, if that minimum is no hop away, by a way no higher than its lowest hop. Values are for the settled form unless they say otherwise. A vacancy lies at that O site of the perfect film which is left over when all O are matched to those by the least movement, so it can move while trapped electrons stay on some of the same metals. An ionised one often settles at another site, and its main level then includes that move. Annealing, which wasn't done, would let an ionised one find lower sites and the glass close up further about it, and so raise its levels. A hop moves an O or H by over 1.5 Å to another site, or changes what an H is bonded to. It keeps any trapped electrons at every minimum and saddle on its way, and in r²SCAN has a barrier back of at least 0.15 eV. Its barrier is r²SCAN's highest saddle over the start, with no zero-point energy or correction for images. Where it has several, those within 0.1 eV of that one were tested too, and some lower ones, as where its prefactor is large. Its rate adds the waiting time over any of them that lengthens the wait by a quarter or more in some method. An untested one may still be the slowest. A rate is along that one way, and counts no time in any minimum but the start. A hop's end may fall further. A single hop may be undone, so these aren't the activation energies of diffusion. Climbing-image nudged elastic bands (NEBs) ran towards the likeliest neighbouring minima. A saddle was sought at each hump, and any that converged was relaxed down both sides, until saddles, or NEBs with no hump, joined the two ends, or a few rounds had run. The lowest hops found are given, with each sort of end in turn. Rates are from harmonic transition-state theory with quantum modes and no thermal expansion, times Skodje and Truhlar's tunnelling factor for a parabolic barrier. A prefactor is one saddle's rate divided by exp(−barrier/kT), so it includes the zero-point energy, which the barrier leaves out. Every method's rate has r²SCAN's prefactor, in which any other mode within 15 cm⁻¹ of zero counts as 15. The modes are the whole cell's, at the lower cutoff. Structures and charges are r²SCAN's. In, Ga and Zn count as bonded to O within 2.65, 2.35 and 2.5 Å, and to H within 2.45, 2.2 and 2.25. A bond to O is broken or made if it passes that by 0.15 Å on both sides. Coordinates are in Å from the O, the vacant site, the H or the middle of two H.", "film's_making": "The film is modelled by 7 cubic, periodic and stoichiometric cells of 180 atoms, with no surface and no hydrogen of their own. A learned potential cooled each from a melt, at 30 K/ps from 1,900 to 700 K, at no pressure. Most compositions were cooled more slowly, but those like this one then tend to crystallise. 5 more of this film's cells were dropped for beginning to crystallise. r²SCAN relaxed the cells to zero pressure, though a cube keeps a shear stress of about 1 GPa, and aged them: it put a vacancy (neutral, and +2) or a proton at each O, or a hydride beside each metal atom, relaxed, undid that and relaxed again, and kept any form that was over 0.04 eV lower with no O–O or metal–metal bond. A wider search can still find lower ones. A sputtered or ALD film isn't made so, and its structure may differ.", "known_errors": "At 34 sites r²SCAN's search was repeated with twice the effort and another seed. Of their 50 lowest barriers, 37 stayed within 0.05 eV. The rest moved by a median of 24%, and three several-fold, mostly as the defect began in another form. At the full cutoff and with opposite finite differences, 12 hops' r²SCAN prefactors moved by 0.08 of a decade (root mean square; 20%), but the harmonic approximation itself wasn't tested. Converged again in cells eight times as large, in r²SCAN at the lower cutoff, 61 barriers moved by 0.10 eV (root mean square; 12% of their mean), and most where the defect rearranges the film widely. Nine more had saddles whose filled level lay over r²SCAN's conduction edge or within 0.3 eV of it, and at least four of those ionised. Even with their electrons kept at the defect, the nine fell by 25% on average (17% in HSE06 at those structures), and two by over 75%. At the same structures, 31 r²SCAN barriers differed in VASP by 0.05 eV (root mean square; 6%). Against the RPA at the same structures, 36 barriers of defects with H were on average 12% lower in r²SCAN, and 7 to 8% in HSE06 and DD-PBE0, while HISS's scattered by 12%. For 24 of bare vacancies, the root mean square difference was 5% in HSE06 and DD-PBE0, 10% in r²SCAN and 14% in HISS. ", "lab_check": "We found no measured barrier or rate that is known to be this defect's, so these values are unchecked. Models of films' anneals and transistors' drift that were built on like calculations have missed their tests against measurements.", "cell": {"atoms": "In72 O108", "side_Å": 13.46, "film's_density_g/cm³": 6.77}, "site": "cell 1, site 115 (In3), an O that was chosen at random, apart from its cell's others, but its defect then led to a lower form of the cell, in which it needn't be a typical one", "charges": [{"charge": "+2", "start": {"vacant_O_site_in_the_perfect_film": {"its_metals_(and_how_many_O_each_has)": "In at 2.07 Å (5 O), In at 2.07 Å (5 O), In at 2.16 Å (5 O)", "Bader_charge_e": -1.28, "electron's_potential_energy_over_the_mean_at_O_eV": -0.32}}, "search": "12 relaxations at neighbouring places, 33 NEBs and 36 saddles", "hops": [{"hop": "the vacancy moves", "saddles_on_the_way": 2, "film's_change": {"furthest_move": "O by 3.49 Å", "move_over_0.5_Å": "10 O and 7 In", "bonds_broken": "13 In–O", "bonds_made": "14 In–O"}, "saddle": {"its_unstable_mode_moves_most": "O", "moving_O's_metals": "In at 2.03 Å (5 O), In at 2.21 Å (6 O), In at 2.25 Å (5 O)", "atoms_within_3.5_Å_of_the_moving_O_xyz": "O 0.00 0.00 0.00; In -1.55 1.30 -0.13; In 1.19 0.68 -1.74; In 2.02 -0.22 0.95; O 2.00 -1.46 -0.73; O 0.03 2.52 -1.23; In -0.93 -0.29 2.64; O 2.46 1.48 -0.20; O -2.59 -0.12 1.28; O 0.94 -1.25 2.45; O -0.76 -2.90 -0.11; O 0.03 1.58 2.99; In 0.70 -3.01 -1.58", "imaginary_wavenumber_cm⁻¹": 59}, "end": {"metals_about_the_emptied_site": "In4"}, "end_over_the_start_eV": {"r²SCAN": -1.83, "HSE06": -1.7, "DD-PBE0": -1.7, "HISS": -1.47, "HSE06, relaxed": -1.71}, "barrier_eV": {"r²SCAN": 0.28, "HSE06": 0.41, "DD-PBE0": 0.41, "HISS": 0.66, "HSE06, relaxed": 0.4}, "barrier's_range_across_methods": {"eV": 0.38, "percent_of_their_mean": 89}, "zero-point_change_eV": -0.06, "other_saddles_that_slow_it": [{"over_r²SCAN's_highest_eV": {"r²SCAN": -0.09, "HSE06": -0.16, "DD-PBE0": -0.16, "HISS": -0.29}, "imaginary_wavenumber_cm⁻¹": 62, "zero-point_change_eV": -0.03, "prefactor_THz": {"100 °C": 16.0, "250 °C": 14.0, "400 °C": 13.0}}], "rates": {"100 °C": {"prefactor_THz": 46.0, "log10_of_the_rate_per_second": {"r²SCAN": 9.9, "HSE06": 8.1, "DD-PBE0": 8.1, "HISS": 4.8, "HSE06, relaxed": 8.3}, "range_in_decades": 5.1}, "250 °C": {"prefactor_THz": 36.0, "log10_of_the_rate_per_second": {"r²SCAN": 10.8, "HSE06": 9.5, "DD-PBE0": 9.6, "HISS": 7.2, "HSE06, relaxed": 9.7}, "range_in_decades": 3.6}, "400 °C": {"prefactor_THz": 32.0, "log10_of_the_rate_per_second": {"r²SCAN": 11.3, "HSE06": 10.3, "DD-PBE0": 10.4, "HISS": 8.6, "HSE06, relaxed": 10.5}, "range_in_decades": 2.7}}, "notes": ["Its rates count the other saddle given too, while the barrier and the prefactor beside them are those of r²SCAN's highest alone. A height over it is from single points at both saddles, as the search left them, with spin tested only at a narrow gap. Relaxed HSE06 takes HSE06's."]}, {"hop": "the vacancy moves", "saddles_on_the_way": 2, "film's_change": {"furthest_move": "O by 2.26 Å", "move_over_0.5_Å": "9 O and 7 In", "bonds_broken": "13 In–O", "bonds_made": "11 In–O"}, "saddle": {"its_unstable_mode_moves_most": "O", "moving_O's_metals": "In at 2.00 Å (4 O), In at 2.02 Å (5 O), In at 2.60 Å (7 O)", "atoms_within_3.5_Å_of_the_moving_O_xyz": "O 0.00 0.00 0.00; In -0.63 -0.44 -1.84; In 1.63 0.24 1.16; In -0.97 2.41 -0.08; O 0.44 2.04 1.61; O -2.21 0.87 -1.48; In -1.20 0.84 2.70; O -2.51 1.43 1.16", "imaginary_wavenumber_cm⁻¹": 95}, "end": {"metals_about_the_emptied_site": "In4"}, "end_over_the_start_eV": {"r²SCAN": -1.12, "HSE06": -0.96, "DD-PBE0": -0.96, "HISS": -0.68, "HSE06, relaxed": -1.0}, "barrier_eV": {"r²SCAN": 0.29, "HSE06": 0.34, "DD-PBE0": 0.34, "HISS": 0.5, "HSE06, relaxed": 0.32}, "barrier's_range_across_methods": {"eV": 0.21, "percent_of_their_mean": 58}, "zero-point_change_eV": -0.04, "other_saddles_that_slow_it": [{"over_r²SCAN's_highest_eV": {"r²SCAN": -0.1, "HSE06": -0.09, "DD-PBE0": -0.09, "HISS": -0.13}, "imaginary_wavenumber_cm⁻¹": 62, "zero-point_change_eV": -0.03, "prefactor_THz": {"100 °C": 16.0, "250 °C": 14.0, "400 °C": 13.0}}], "rates": {"100 °C": {"prefactor_THz": 93.0, "log10_of_the_rate_per_second": {"r²SCAN": 9.9, "HSE06": 9.2, "DD-PBE0": 9.2, "HISS": 7.2, "HSE06, relaxed": 9.5}, "range_in_decades": 2.7}, "250 °C": {"prefactor_THz": 82.0, "log10_of_the_rate_per_second": {"r²SCAN": 10.9, "HSE06": 10.4, "DD-PBE0": 10.4, "HISS": 9.0, "HSE06, relaxed": 10.6}, "range_in_decades": 1.9}, "400 °C": {"prefactor_THz": 77.0, "log10_of_the_rate_per_second": {"r²SCAN": 11.4, "HSE06": 11.0, "DD-PBE0": 11.0, "HISS": 9.9, "HSE06, relaxed": 11.1}, "range_in_decades": 1.5}}, "notes": ["Its rates count the other saddle given too, while the barrier and the prefactor beside them are those of r²SCAN's highest alone. A height over it is from single points at both saddles, as the search left them, with spin tested only at a narrow gap. Relaxed HSE06 takes HSE06's."]}, {"hop": "the vacancy moves", "saddles_on_the_way": 3, "at_the_highest": "a rearrangement on the way", "film's_change": {"furthest_move": "O by 3.08 Å", "move_over_0.5_Å": "9 O and 4 In", "bonds_broken": "11 In–O", "bonds_made": "12 In–O"}, "saddle": {"its_unstable_mode_moves_most": "O", "moving_O's_metals": "In at 2.01 Å (4 O), In at 2.15 Å (5 O)", "atoms_within_3.5_Å_of_the_moving_O_xyz": "O 0.00 0.00 0.00; In 0.48 1.95 -0.14; In -2.10 -0.33 -0.37; O -1.66 0.47 -2.20; In 0.06 -0.46 -2.87; O 0.31 -2.58 -1.44; In 0.72 -2.87 0.54; O 0.39 -2.01 2.32; O -2.14 -2.40 -0.11; O -1.13 3.12 0.50; O 1.35 2.51 -1.89", "imaginary_wavenumber_cm⁻¹": 94}, "end": {"metals_about_the_emptied_site": "In4"}, "end_over_the_start_eV": {"r²SCAN": -1.44, "HSE06": -1.41, "DD-PBE0": -1.41, "HISS": -1.36, "HSE06, relaxed": -1.4}, "barrier_eV": {"r²SCAN": 0.65, "HSE06": 0.8, "DD-PBE0": 0.79, "HISS": 1.04, "HSE06, relaxed": 0.77}, "barrier's_range_across_methods": {"eV": 0.39, "percent_of_their_mean": 49}, "zero-point_change_eV": -0.07, "rates": {"100 °C": {"prefactor_THz": 1300.0, "log10_of_the_rate_per_second": {"r²SCAN": 6.3, "HSE06": 4.4, "DD-PBE0": 4.4, "HISS": 1.0, "HSE06, relaxed": 4.7}, "range_in_decades": 5.3}, "250 °C": {"prefactor_THz": 1100.0, "log10_of_the_rate_per_second": {"r²SCAN": 8.8, "HSE06": 7.3, "DD-PBE0": 7.4, "HISS": 5.0, "HSE06, relaxed": 7.6}, "range_in_decades": 3.8}, "400 °C": {"prefactor_THz": 970.0, "log10_of_the_rate_per_second": {"r²SCAN": 10.1, "HSE06": 9.0, "DD-PBE0": 9.1, "HISS": 7.2, "HSE06, relaxed": 9.2}, "range_in_decades": 2.9}}}]}, {"charge": "0", "start": {"vacant_O_site_in_the_perfect_film": {"its_metals_(and_how_many_O_each_has)": "In at 2.07 Å (5 O), In at 2.07 Å (5 O), In at 2.16 Å (5 O)", "Bader_charge_e": -1.28, "electron's_potential_energy_over_the_mean_at_O_eV": -0.32}, "trapped_electrons": {"of_the_highest_filled_level": "In with 4 O has 19% (and gains 0.61 e), In with 4 O has 17% (and gains 0.51 e)", "closest_of_those_metals": "In–In at 2.86 Å, against 3.42 in the perfect film"}}, "search": "13 relaxations at neighbouring places, 11 NEBs and 12 saddles", "ionising": "It can give electrons to the conduction band. In r²SCAN the lowest such way found has its top 0.20 eV over the start. That is only an upper bound, and has no rate, since the band lies well over its true edge at this k-point. That way is lower than any hop that was found at this charge, so in r²SCAN it would probably ionise first.", "hops": [{"hop": "the vacancy moves", "saddles_on_the_way": 2, "at_the_highest": "a rearrangement on the way", "film's_change": {"furthest_move": "O by 3.32 Å", "move_over_0.5_Å": "2 O", "bonds_broken": "3 In–O", "bonds_made": "2 In–O"}, "saddle": {"its_unstable_mode_moves_most": "O", "moving_O's_metals": "In at 2.13 Å (3 O), In at 2.15 Å (6 O)", "atoms_within_3.5_Å_of_the_moving_O_xyz": "O 0.00 0.00 0.00; In 1.13 -1.22 -1.33; In -0.58 1.88 0.86; In 2.09 1.47 -0.91; In -1.93 -1.20 1.71; O 0.96 1.56 2.22; O 2.85 -0.83 0.72; O -1.78 0.77 2.38; O -2.28 -2.13 -0.07; O -1.85 2.67 -0.72; O 0.98 3.18 -0.22; O 0.08 -3.00 -1.49", "imaginary_wavenumber_cm⁻¹": 179}, "end": {"trapped_electrons": {"of_the_highest_filled_level": "In with 4 O has 21% (and gains 0.67 e), In with 4 O has 12% (and gains 0.33 e)", "closest_of_those_metals": "In–In at 2.81 Å, against 3.07 in the perfect film"}, "metals_about_the_emptied_site": "In3"}, "end_over_the_start_eV": {"r²SCAN": -0.03, "HSE06": 0.0, "DD-PBE0": 0.0, "HISS": 0.14}, "barrier_eV": {"r²SCAN": 1.78, "HSE06": 1.92, "DD-PBE0": 1.93, "HISS": 2.25, "HSE06, relaxed": 1.88}, "barrier's_range_across_methods": {"eV": 0.47, "percent_of_their_mean": 24}, "zero-point_change_eV": -0.06, "rates": {"100 °C": {"prefactor_THz": 1800.0, "log10_of_the_rate_per_second": {"HSE06": -10.6, "DD-PBE0": -10.7, "HISS": -15.1, "HSE06, relaxed": -10.2}, "range_in_decades": 4.9}, "250 °C": {"prefactor_THz": 1500.0, "log10_of_the_rate_per_second": {"HSE06": -3.3, "DD-PBE0": -3.4, "HISS": -6.5, "HSE06, relaxed": -3.0}, "range_in_decades": 3.5}, "400 °C": {"prefactor_THz": 1500.0, "log10_of_the_rate_per_second": {"HSE06": 0.8, "DD-PBE0": 0.7, "HISS": -1.7, "HSE06, relaxed": 1.1}, "range_in_decades": 2.7}}, "notes": ["At the saddle, in r²SCAN, the highest filled level lies over the conduction edge or within 0.3 eV of it, so in a larger cell the band may take its electrons.", "At the end, in r²SCAN, the highest filled level lies over the conduction edge or within 0.3 eV of it, so in a larger cell the band may take its electrons.", "At the end, relaxing in HSE06 led to another structure, with a move of 0.5 Å, so that has no value.", "Its prefactor is unusually large, as the modes are much softer at the saddle. The harmonic rate may be too high, or another of its saddles may limit it."]}], "notes": ["Its first way out only rearranged the O about it, while its electrons stayed on the same two metals. The search went on past such minima, and counted them as its own site."]}], "note_on_the_runs": "A run of rough relaxations has up to four, with the time of all and the steps of the longest.", "run_times": ["rough r²SCAN relaxations of a search, in our DFT code, 7 runs (179 atoms): 18 to 25 s each on one H200.", "rough r²SCAN bands, with their saddles and descents, in our DFT code, 41 runs (179 atoms): 11 to 76 s each on one H200.", "rough r²SCAN relaxations of a search, in our DFT code, 7 runs (179 atoms): 53 to 468 s each on 8 vCPUs (AMD EPYC).", "rough r²SCAN bands, with their saddles and descents, in our DFT code, 44 runs (179 atoms): 105 to 2,491 s each on 8 vCPUs (AMD EPYC, Intel Xeon).", "r²SCAN saddle search and single point, in our DFT code, 5 runs (179 atoms): 321 to 579 s each on 8 vCPUs (AMD EPYC, Intel Xeon).", "single points in HSE06, DD-PBE0, HISS, with the search for lower states, in our DFT code, 6 runs (179 atoms): 37 to 44 s each on one H200.", "HSE06 saddle search and single point, in our DFT code, 3 runs (179 atoms): 30 to 36 s each on one H200.", "r²SCAN relaxation and single point, in our DFT code, 4 runs (179 atoms): 277 to 425 s each on 8 vCPUs (AMD EPYC, Intel Xeon).", "HSE06 relaxation and single point, in our DFT code, 3 runs (179 atoms): 23 to 26 s each on one H200.", "the whole cell's rough r²SCAN force constants, by finite differences, in our DFT code, 5 runs (179 atoms): 195 to 240 s each on one H200.", "rough r²SCAN bands, with their saddles and descents, in our DFT code (179 atoms): 26 s on one H100.", "single points in HSE06, DD-PBE0, HISS, with the search for lower states, in our DFT code, 2 runs (179 atoms): 42 to 114 s each on one H100.", "HSE06 saddle search and single point, in our DFT code (179 atoms): 35 s on one H100.", "HSE06 relaxation and single point, in our DFT code (179 atoms): 40 s on one H100.", "the whole cell's rough r²SCAN force constants, by finite differences, in our DFT code, 3 runs (179 atoms): 206 to 249 s each on one H100.", "single points in r²SCAN, HSE06, DD-PBE0, HISS, with the search for lower states, in our DFT code, 5 runs (179 atoms): 39 to 51 s each on one H100."]}